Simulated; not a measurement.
{"material": "Fm-3m KH(100) on Pmc2₁ AlInN₂(100) [wurtzite (11-20)]", "family": "junctions of semiconductors and insulators", "design": {"substrate": "AlInN2", "film": "KH", "fit": 1}, "method": "One abrupt interface between two stoichiometric slabs in vacuum, at 0 K, with the film strained to the substrate. Indices are on the axes of each space group's standard setting. Each crystal was relaxed beforehand in r²SCAN+rVV10 in VASP. The learned potential PET-MAD ranked its faces and endings, and with D3 chose the arrangement, and but for magnetic metals and some other magnets set the film's thinning and inner displacements and each slab's far face, which DFT holds as they are. r²SCAN+rVV10 in our DFT code (PAW, 480 eV, dipole correction) relaxed up to 6 Å on each side of the interface, and the same atoms of each slab alone, for up to three pairs of endings. The values are those of the pair with the highest work of separation less the cost of its two cuts, which is the potential's less what the bare slabs gain in DFT. Band edges are those of the unstrained bulk crystals in HSE06, plus any spin–orbit shift from r²SCAN in VASP, lined up by the atoms' potentials in each slab's middle, and followed to the interface along any field there.", "check_against_measurements": {"summary": "The valence offsets were compared with published measurements on 103 pairs, whatever face was measured, and the conduction offsets on 40, many of them derived from measured gaps. They were 0.91 and 0.93 eV off (root mean square). Half of the valence offsets were within 0.38 eV, but 19 missed by over 1 eV, and the worst by 3.9 eV. Sorted afterwards, those with a face that is said to be made neutral by a partly filled plane, or with a warning of a field, did no better than predicting no change, and those with a gap of over 6 eV were about 1.2 eV off. The work and the dipole are unchecked. About a fifth of the library was added after this comparison: most of its magnets, ordered alloys and semimetals, every crystal of over 24 atoms, and those with Pr, Nd or a noble gas.", "properties": {"valence offset": {"bar": "missed, with a mean error in a change of 0.92 eV, against a bar of 0.35 and 1.76 for predicting no change", "least_change_taken_as_resolved": "0.95 eV"}, "conduction offset": {"bar": "missed, with a mean error in a change of 0.70 eV, against a bar of 0.35 and 1.42 for predicting no change", "least_change_taken_as_resolved": "0.95 eV"}}}, "known_limit": "Our DFT code often warns that a k-mesh, which is shifted off Γ, lacks the crystal's symmetry. For 107 bulk crystals with that warning, the HSE06 gaps were within 0.1 eV of VASP's. Its effect on the slabs is untested.", "warnings": ["Under this face, AlInN₂'s ordered cell has planes with unlike shares of In and Al, where a random alloy's are alike. So its bare levels and the values belong to this ordering and ending, and needn't be the alloy's.", "AlInN₂ is a small ordered cell, which stands for a crystal whose mixed atoms are usually disordered. Its gap and band edges may differ from a random one's by a few tenths of an eV.", "Nothing tests how far the two crystals would react in time, or whether this interface could be grown. Other faces, endings or oxygen contents can give very different values."], "substrate": {"formula": "AlInN2", "space_group": "Pmc2_1", "lattice_lengths_A": [3.288, 5.762, 5.368], "face": "(100)", "cells_in_the_ending": 1, "outer_planes_before_relaxing": "In₂N₂, Al₂N₂ at 1.6 Å", "on_the_relaxed_bare_face": "each element's outermost atom lies at a depth of 0.0 Å for N, 0.0 Å for In and 1.6 Å for Al", "hse06_gap_eV": 2.51, "r2scan_rvv10_gap_without_spin_orbit_coupling_eV": 1.75, "spin_orbit_coupling_included": true, "bare_ionisation_energy_eV": 5.71, "bare_electron_affinity_eV": 3.2}, "film": {"formula": "KH", "space_group": "Fm-3m", "lattice_lengths_A": [5.623, 5.623, 5.623], "face": "(100)", "cells_in_the_ending": 1, "outer_planes_before_relaxing": "KH, KH at 2.8 Å", "on_the_relaxed_bare_face": "each element's outermost atom lies at a depth of 0.0 Å for K and 0.0 Å for H", "note": "The lattice lengths are the unstrained crystal's, and the bare levels the strained film's.", "hse06_gap_eV": 4.51, "r2scan_rvv10_gap_without_spin_orbit_coupling_eV": 3.82, "spin_orbit_coupling_included": false, "bare_ionisation_energy_eV": 4.39, "bare_electron_affinity_eV": -0.12}, "fit": "2 cells of KH(100) on 1 of AlInN₂(100), with [010] along [001], in 30.9 Å² and 76 atoms; the film is strained by +2.5% and −4.5% in the plane and +0.5% along its normal", "values": {"valence_offset_eV": -2.67, "conduction_offset_eV": -0.68, "work_of_separation_J_per_m2": 1.33, "shortest_distance_across_A": 2.08, "interface_dipole_eV": -4.0, "alignment": "staggered (type II), with the lower conduction edge in KH and the higher valence edge in AlInN₂"}, "standard_errors": {}, "definitions": {"valence_offset_eV": "The film's valence edge less the substrate's.", "conduction_offset_eV": "The film's conduction edge less the substrate's.", "work_of_separation_J_per_m2": "The energy to part the interface into two relaxed slabs, with the film still strained.", "shortest_distance_across_A": "The shortest distance between an atom of the substrate and one of the film.", "interface_dipole_eV": "How far joining raises the film's levels against the substrate's, from where a common vacuum level puts them."}, "search": ["the learned potential PET-MAD, with D3's dispersion, relaxed 32 placings of 2 pairs of endings, and has a work of separation of 1.34 J/m² for this one", "AlInN₂ ends, before relaxing and in one cell of its face, in In₂N₂, Al₂N₂ at 1.6 Å", "KH ends, before relaxing and in one cell of its face, in KH, KH at 2.8 Å", "AlInN₂'s indices are on its ordered cell's axes, and its (100) is the (11-20) face of its parent wurtzite"], "other_endings": ["in the same DFT with AlInN₂ ending in Al₂N₂, In₂N₂ at 1.6 Å, which ranks 0.18 J/m² behind: valence offset −2.56 eV, conduction offset −0.57 eV, dipole −4.96 eV and work of separation 1.15 J/m², with a bare ionisation energy of 6.79 eV for AlInN₂ and H–Al nearest across (its joined cell's furthest atom, of H, moved 0.52 Å)"], "bonding": "shortest distance across 2.08 Å (H–In, the film's atom first); contacts within 1.17 times their covalent radii and 0.7 Å of both atoms' shortest: K–N 6.5 per nm² at 2.51 Å", "structure": {"cell_A": [[5.368, 0.0, 0.0], [0.0, 5.762, 0.0], [0.0, 0.0, 50.4]], "symbols": "Al Al N N In In N N Al Al N N In In N N Al Al N N In In N N Al Al N N In In N N Al Al N N In In N N Al Al N N In In N N K H K H K H K H K H K H K H K H K H K H K H K H K H K H", "substrate_atoms": 48, "positions_from_the_learned_potential_A": [[2.76, 3.59, 6.87], [0.07, 2.18, 6.87], [4.51, 3.67, 6.55], [1.82, 2.1, 6.55], [5.34, 4.79, 8.14], [2.66, 0.98, 8.14], [2.15, 4.67, 8.26], [4.83, 1.09, 8.26], [2.7, 3.79, 9.89], [0.02, 1.97, 9.9], [4.59, 3.68, 9.85], [1.9, 2.08, 9.85], [0.0, 4.75, 11.51], [2.69, 1.01, 11.51], [2.19, 4.67, 11.51], [4.87, 1.09, 11.51], [2.7, 3.81, 13.15], [0.01, 1.96, 13.15], [4.57, 3.65, 13.15], [1.89, 2.11, 13.15], [0.0, 4.75, 14.8], [2.69, 1.01, 14.8], [2.19, 4.67, 14.8], [4.87, 1.09, 14.8], [2.7, 3.81, 16.44], [0.01, 1.96, 16.44], [4.57, 3.65, 16.44], [1.89, 2.11, 16.44], [0.0, 4.75, 18.08], [2.69, 1.01, 18.08], [2.19, 4.67, 18.08], [4.87, 1.09, 18.08], [2.7, 3.81, 19.73], [0.01, 1.96, 19.73], [4.57, 3.65, 19.73], [1.89, 2.11, 19.73], [5.35, 4.75, 21.39], [2.67, 1.01, 21.39], [2.16, 4.67, 21.33], [4.85, 1.09, 21.33], [2.65, 3.83, 23.0], [5.34, 1.93, 23.0], [4.54, 3.64, 23.04], [1.85, 2.12, 23.04], [5.36, 4.76, 24.65], [2.67, 0.99, 24.65], [2.09, 4.74, 24.52], [4.78, 1.02, 24.52], [5.16, 1.44, 43.85], [5.15, 4.32, 43.8], [5.16, 4.33, 41.02], [2.48, 4.33, 41.03], [5.16, 1.44, 38.21], [5.16, 4.32, 38.21], [5.16, 4.32, 35.39], [2.48, 4.32, 35.39], [5.16, 1.44, 32.56], [5.16, 4.32, 32.56], [5.15, 4.34, 29.81], [5.15, 1.44, 29.73], [5.18, 1.59, 26.96], [5.13, 4.33, 26.65], [2.47, 4.32, 43.85], [2.47, 1.44, 43.8], [2.48, 1.45, 41.02], [5.16, 1.45, 41.03], [2.48, 4.32, 38.21], [2.48, 1.44, 38.21], [2.48, 1.44, 35.39], [5.16, 1.44, 35.39], [2.48, 4.32, 32.56], [2.48, 1.44, 32.56], [2.47, 1.43, 29.82], [2.46, 4.31, 29.74], [2.5, 4.17, 26.96], [2.44, 1.43, 26.65]], "relaxed_positions_A": [[2.76, 3.59, 6.87], [0.07, 2.18, 6.87], [4.51, 3.67, 6.55], [1.82, 2.1, 6.55], [5.34, 4.79, 8.14], [2.66, 0.98, 8.14], [2.15, 4.67, 8.26], [4.83, 1.09, 8.26], [2.7, 3.79, 9.89], [0.02, 1.97, 9.9], [4.59, 3.68, 9.85], [1.9, 2.08, 9.85], [0.0, 4.75, 11.51], [2.69, 1.01, 11.51], [2.19, 4.67, 11.51], [4.87, 1.09, 11.51], [2.7, 3.81, 13.15], [0.01, 1.96, 13.15], [4.57, 3.65, 13.15], [1.89, 2.11, 13.15], [0.0, 4.75, 14.8], [2.69, 1.01, 14.8], [2.19, 4.67, 14.8], [4.87, 1.09, 14.8], [2.7, 3.81, 16.44], [0.01, 1.96, 16.44], [4.57, 3.65, 16.44], [1.89, 2.11, 16.44], [0.0, 4.75, 18.08], [2.69, 1.01, 18.08], [2.19, 4.67, 18.08], [4.87, 1.09, 18.08], [2.7, 3.81, 19.73], [0.01, 1.96, 19.73], [4.57, 3.65, 19.73], [1.89, 2.11, 19.73], [5.35, 4.75, 21.39], [2.67, 1.02, 21.39], [2.17, 4.67, 21.34], [4.85, 1.09, 21.34], [2.66, 3.83, 23.01], [5.34, 1.93, 23.01], [4.54, 3.64, 23.06], [1.86, 2.12, 23.06], [5.37, 4.77, 24.65], [2.69, 0.99, 24.65], [2.11, 4.73, 24.54], [4.79, 1.03, 24.54], [5.15, 1.44, 43.86], [5.14, 4.32, 43.81], [5.16, 4.33, 41.03], [2.47, 4.33, 41.04], [5.15, 1.44, 38.23], [5.15, 4.32, 38.23], [5.15, 4.32, 35.4], [2.47, 4.32, 35.4], [5.15, 1.44, 32.58], [5.15, 4.32, 32.58], [5.15, 4.35, 29.75], [5.15, 1.46, 29.77], [5.21, 1.61, 26.95], [5.15, 4.37, 26.68], [2.46, 4.32, 43.86], [2.46, 1.44, 43.81], [2.47, 1.45, 41.03], [5.15, 1.44, 41.04], [2.47, 4.32, 38.23], [2.47, 1.44, 38.23], [2.47, 1.44, 35.4], [5.15, 1.44, 35.4], [2.47, 4.32, 32.58], [2.47, 1.44, 32.58], [2.47, 1.41, 29.76], [2.47, 4.3, 29.78], [2.53, 4.15, 26.95], [2.46, 1.4, 26.68]], "largest_force_eV_per_A": 0.064}, "run_times": ["structure search with the learned potential PET-MAD and D3 (76 atoms): 188 s on 16 vCPUs (AMD EPYC).", "r²SCAN+rVV10 potentials and edges of a bulk crystal in our DFT code, 2 runs (2 to 8 atoms): 5 to 6 s each on 16 vCPUs (AMD EPYC, Intel Xeon).", "HSE06 band edges of a bulk crystal in our DFT code, 2 runs (2 to 8 atoms): 4 to 9 s each on 16 vCPUs (AMD EPYC).", "r²SCAN+rVV10 relaxation of a slab in our DFT code, 4 runs (28 to 76 atoms): 26 to 145 s each on 16 vCPUs (AMD EPYC).", "r²SCAN+rVV10 single point of a slab in our DFT code, 5 runs (28 to 76 atoms): 14 to 48 s each on 16 vCPUs (AMD EPYC, Intel Xeon).", "r²SCAN+rVV10 relaxation of a slab in our DFT code (76 atoms): 388 s on 16 vCPUs (AMD EPYC)."]}